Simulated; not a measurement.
{"title": "O dissolved in W₂C, between its sites and at its vacancies", "series": ["Light impurities in W₂C, at C vacancies", "Light impurities in W₂C, at W vacancies", "Light impurities in W₂C, between the sites", "O in conducting carbides, at vacancies", "O in conducting carbides, between the sites"], "method": "Plane-wave PAW DFT in VASP 6.6.1, in a neutral periodic cell of the ideal crystal, of fixed size, with no spin–orbit coupling. The supercells have no spin, though PBEsol tested the guest's main structures for a moment. The learned potentials PET-MAD-S 1.6 and PET-OMAD-S 1.0 proposed structures and shaped the optimiser's steps, and give none of the values. r²SCAN relaxed them with quicker settings: a coarse 2×2×2 k-mesh, a smearing of 0.2 eV, a cutoff of 400 eV, and softer PAW datasets, some with fewer semicore shells. Those also gave the guest's force constants, by central differences with the host held still. Its final energies are single points at 500 eV, with the recommended or harder datasets, on a 5×5×5 mesh in the coarse mesh's density (Harris's energy), extrapolated from a smearing of 0.1 eV to none. For those each structure was given any symmetry that it had within 0.1 Å, and stretched to those datasets' lattice, which was relaxed at 800 eV. r²SCAN+rVV10, PBEsol and RPBE gave single points at those structures on the coarse mesh, stretched to each one's own lattice (for r²SCAN+rVV10 only to first order, by the pressure), and take r²SCAN's correction for the mesh and its force constants. Each relaxed its own gases and elements.", "search": "Each potential relaxed the guest from starts all over the crystal and within 2.8 Å of each vacancy, and shook the lowest forms. Forms with a neighbour of another element in the vacancy, and the guest at that neighbour's site, were also sought. r²SCAN screened the unlike low ones by single points, and relaxed the likeliest. A lower form can be missed, and the guest meets no other defect or guest. Twenty random cases were searched again, harder and from another seed but with the same potentials. They gave no lower interstitial, and one trap that was 0.04 eV lower. ", "definitions": "A solution energy is that of putting one guest atom in the crystal, in the lowest form found, and is positive where that costs energy. It's static unless it has the zero-point energies, of the guest and the gas alone. At a vacancy the guest may take the empty site or lie beside it, and the removed atom joins its own pure element (diamond; body-centred cubic W), so those energies are lower in a crystal that is poor in that element, and the sites are not for one equilibrium. A binding energy is that gained when an interstitial guest meets a vacancy that is already there. A solubility is the guests per host atom in equilibrium with 1 bar of each named gas, for an ideal gas and guests that don't meet. Above about −2 it only says how far the guest's activity must fall for the solution to be dilute, and any compound that the guest forms with the host would cap it. Values at a temperature count the guest's own harmonic vibrations and its equivalent places, but not the host's vibrations, expansion, melting or changes of phase, which can be worth a decade or two. A relaxation volume is the defect's swelling of the crystal at a fixed shape: the rise in the cell's pressure times its volume, over the bulk modulus for an even scaling of the perfect crystal. A free crystal's can differ much where the crystal is anisotropic or its atoms shift under pressure, and a small one even in sign. The strain energy is roughly what the even swelling would release, and hasn't been taken off.", "known_errors": "We found no sound measurement for this sort of guest and host, so these values are unchecked. In tests, a still finer mesh moved solution and binding energies by up to 0.07 eV (6%) in eight cases, harder datasets at 600 eV by up to 0.04 eV (1%) in six, and a self-consistent density moved five solution energies by up to 0.03 eV (1%). Seventeen metals' vacancies were within 3% of a second program's. The fine mesh's own correction can be 0.6 eV (20 to 60%), so the other methods, which borrow it, aren't wholly independent. The cell's size wasn't tested. Relaxation volumes come from the coarse mesh, and were up to 12% off for five interstitials, and probably about 20% for copper's vacancy, though one doubtful test gave 50%.", "host": {"name": "W₂C", "structure": "ε-Fe₂N type, a hexagonal metal with half its octahedral holes filled", "space_group": "P-31m (162)", "r²SCAN lattice constants, Å": [5.234, 5.234, 4.748], "r²SCAN bulk modulus, under a uniform stretch with no relaxation, GPa": 356, "supercell": "108 sites, about 11 Å or more from their images", "formation energy, eV per atom": {"r²SCAN": -0.01, "r²SCAN+rVV10": -0.01, "PBEsol": -0.07, "RPBE": -0.04}, "r²SCAN mean Bader charges, e": {"W": 0.85, "C": -1.71}}, "forms": {"as an interstitial": {"solution energy, eV": {"from O₂ gas": {"static": {"r²SCAN": -0.5, "r²SCAN+rVV10": -0.59, "PBEsol": -0.31, "RPBE": 0.18}, "with zero-point energies": {"r²SCAN": -0.44, "r²SCAN+rVV10": -0.54, "PBEsol": -0.26, "RPBE": 0.24}}, "from H₂O, leaving H₂": {"static": {"r²SCAN": 1.99, "r²SCAN+rVV10": 1.9, "PBEsol": 2.33, "RPBE": 2.55}, "with zero-point energies": {"r²SCAN": 1.79, "r²SCAN+rVV10": 1.69, "PBEsol": 2.13, "RPBE": 2.36}}}, "agreement": "r²SCAN, r²SCAN+rVV10, PBEsol and RPBE put the static solution energy from O₂ gas from -0.59 to 0.18 eV, a spread of 154% of r²SCAN's value, and differ on its sign.", "log₁₀ of the solubility in this form": {"under O₂": {"100 °C": {"r²SCAN": 1.3, "r²SCAN+rVV10": 2.6, "PBEsol": -1.2, "RPBE": -8.0}, "400 °C": {"r²SCAN": -1.5, "r²SCAN+rVV10": -0.8, "PBEsol": -2.9, "RPBE": -6.7}, "800 °C": {"r²SCAN": -2.8, "r²SCAN+rVV10": -2.3, "PBEsol": -3.7, "RPBE": -6.0}}, "under H₂O and H₂": {"100 °C": {"r²SCAN": -27.0, "r²SCAN+rVV10": -25.7, "PBEsol": -31.6, "RPBE": -34.7}, "400 °C": {"r²SCAN": -16.1, "r²SCAN+rVV10": -15.4, "PBEsol": -18.6, "RPBE": -20.3}, "800 °C": {"r²SCAN": -10.8, "r²SCAN+rVV10": -10.4, "PBEsol": -12.4, "RPBE": -13.5}}}, "r²SCAN's lowest form": {"form": "The guest lies 1.54 Å from the nearest site, which is one of W.", "guest's nearest atoms' distances, Å": {"W": [2.0, 2.01, 2.14, 2.14], "C": [2.38, 2.58, 2.58]}, "guest's Bader charge, e": -1.21, "guest's Bader volume, Å³": 8.5, "quanta of the guest's vibrations, meV": [52, 55, 97], "relaxation volume, Å³": 7.8, "strain energy of the fixed cell, eV": 0.05, "atoms around the guest (x y z from it, Å)": "W -0.84 -1.45 -1.09; W 0.44 0.77 1.80; W 1.94 0.41 -0.81; W -0.62 1.88 -0.81; C 1.18 2.04 0.32; C 1.09 -1.14 -2.04; C -1.53 0.38 -2.04; C 1.08 -1.11 2.66; C -1.50 0.38 2.66; C -1.54 -2.66 0.43; W 0.25 -2.72 1.52; W -2.48 -1.14 1.52; W 0.23 0.40 -3.21; W 1.95 -2.62 -0.83; W -3.24 0.38 -0.83; W 2.85 -1.14 1.54; W -2.41 1.89 1.54"}}, "at the C vacancy": {"site": "C has 2 kinds of site, and its lowest vacancy found is on the Wyckoff site 2d alone, and on the site 1a with the guest, so the binding energy includes that move.", "lone vacancy's formation energy, eV": {"r²SCAN": 0.09, "r²SCAN+rVV10": 0.1, "PBEsol": 0.18, "RPBE": 0.08}, "solution energy, with the making of the vacancy, eV": {"from O₂ gas": {"static": {"r²SCAN": -1.11, "r²SCAN+rVV10": -1.2, "PBEsol": -0.95, "RPBE": -0.47}, "with zero-point energies": {"r²SCAN": -1.04, "r²SCAN+rVV10": -1.14, "PBEsol": -0.88, "RPBE": -0.4}}, "from H₂O, leaving H₂": {"static": {"r²SCAN": 1.38, "r²SCAN+rVV10": 1.28, "PBEsol": 1.68, "RPBE": 1.89}, "with zero-point energies": {"r²SCAN": 1.19, "r²SCAN+rVV10": 1.1, "PBEsol": 1.5, "RPBE": 1.72}}}, "binding energy, eV": {"static": {"r²SCAN": 0.7, "r²SCAN+rVV10": 0.71, "PBEsol": 0.82, "RPBE": 0.74}, "with zero-point energies": {"r²SCAN": 0.69, "r²SCAN+rVV10": 0.7, "PBEsol": 0.81, "RPBE": 0.72}}, "agreement": "r²SCAN, r²SCAN+rVV10, PBEsol and RPBE put the static binding energy from 0.70 to 0.82 eV, a spread of 17% of r²SCAN's value.", "log₁₀ of the vacancies per host atom that would trap half of the guests": {"100 °C": {"r²SCAN": -9.9, "r²SCAN+rVV10": -10.0, "PBEsol": -11.5, "RPBE": -10.3}, "400 °C": {"r²SCAN": -5.7, "r²SCAN+rVV10": -5.7, "PBEsol": -6.6, "RPBE": -5.9}, "800 °C": {"r²SCAN": -3.7, "r²SCAN+rVV10": -3.8, "PBEsol": -4.3, "RPBE": -3.9}}, "in r²SCAN": {"form": "The guest lies 1.71 Å from the nearest site, which is one of W. Site with no atom of its own within 0.7 Å: C (1.9 Å from the guest).", "guest's nearest atoms' distances, Å": {"W": [1.95, 2.01, 2.01, 2.07], "C": [2.51, 2.51]}, "guest's Bader charge, e": -1.25, "guest's Bader volume, Å³": 8.1, "quanta of the guest's vibrations, meV": [72, 74, 89], "relaxation volume, Å³": 2.6, "strain energy of the fixed cell, eV": 0.01, "atoms around the guest (x y z from it, Å)": "W 0.09 0.15 1.94; W 1.92 0.10 -0.60; W -0.87 1.71 -0.60; W -0.95 -1.65 -0.81; C 0.92 -1.43 -1.85; C -1.70 0.08 -1.85; W 0.01 0.02 -3.08; C 0.91 -1.47 2.94; C -1.72 0.05 2.94; W -2.59 -1.47 1.71; W 0.02 -2.98 1.71; W 2.59 1.56 1.69; W 0.06 3.02 1.69; W -2.60 1.56 1.72; W 2.65 -1.47 1.72; W 1.76 -2.94 -0.65; W -3.42 0.05 -0.65"}}, "at the W vacancy": {"lone vacancy's formation energy, eV": {"r²SCAN": 1.37, "r²SCAN+rVV10": 1.54, "PBEsol": 1.87, "RPBE": 1.39}, "solution energy, with the making of the vacancy, eV": {"from O₂ gas": {"static": {"r²SCAN": -0.46, "r²SCAN+rVV10": -0.43, "PBEsol": 0.1, "RPBE": 0.14}, "with zero-point energies": {"r²SCAN": -0.42, "r²SCAN+rVV10": -0.38, "PBEsol": 0.14, "RPBE": 0.18}}, "from H₂O, leaving H₂": {"static": {"r²SCAN": 2.02, "r²SCAN+rVV10": 2.06, "PBEsol": 2.73, "RPBE": 2.5}, "with zero-point energies": {"r²SCAN": 1.81, "r²SCAN+rVV10": 1.85, "PBEsol": 2.53, "RPBE": 2.3}}}, "binding energy, eV": {"static": {"r²SCAN": 1.34, "r²SCAN+rVV10": 1.38, "PBEsol": 1.47, "RPBE": 1.43}, "with zero-point energies": {"r²SCAN": 1.35, "r²SCAN+rVV10": 1.39, "PBEsol": 1.47, "RPBE": 1.44}}, "agreement": "r²SCAN, r²SCAN+rVV10, PBEsol and RPBE put the static binding energy from 1.34 to 1.47 eV, a spread of 10% of r²SCAN's value.", "log₁₀ of the vacancies per host atom that would trap half of the guests": {"100 °C": {"r²SCAN": -18.4, "r²SCAN+rVV10": -19.0, "PBEsol": -20.1, "RPBE": -19.7}, "400 °C": {"r²SCAN": -10.3, "r²SCAN+rVV10": -10.6, "PBEsol": -11.2, "RPBE": -11.0}, "800 °C": {"r²SCAN": -6.6, "r²SCAN+rVV10": -6.7, "PBEsol": -7.1, "RPBE": -7.0}}, "in r²SCAN": {"form": "The guest lies 1.45 Å from the nearest site, which is one of W. Site with no atom of its own within 0.7 Å: W (1.4 Å from the guest).", "guest's nearest atoms' distances, Å": {"W": [2.0, 2.08, 2.08], "C": [2.31]}, "guest's Bader charge, e": -1.11, "guest's Bader volume, Å³": 9.9, "quanta of the guest's vibrations, meV": [54, 55, 78], "relaxation volume, Å³": 0.3, "strain energy of the fixed cell, eV": 0.0, "atoms around the guest (x y z from it, Å)": "W 0.82 1.42 1.15; W 0.58 -1.81 0.85; W -1.85 -0.40 0.85; C -1.15 -1.99 -0.29; C 1.55 -0.34 2.15; C -1.07 1.17 2.15; C 1.52 -0.36 -2.52; C -1.07 1.14 -2.52; W 2.47 1.12 -1.41; W -0.26 2.70 -1.41; C 1.55 2.68 -0.33; W -0.20 -0.34 3.33; W -2.83 1.20 -1.43; W 2.46 -1.85 -1.43; W 3.27 -0.32 0.94; W -1.91 2.67 0.94"}}}, "run_times": ["a perfect crystal, relaxed in r²SCAN in VASP, 4 runs (1 to 9 atoms): 68 to 2,898 s each on 32 vCPUs (AMD EPYC).", "a perfect crystal, relaxed in PBEsol in VASP, 3 runs (1 to 9 atoms): 49 to 1,292 s each on 32 vCPUs (AMD EPYC, Intel Xeon).", "a perfect crystal, relaxed in RPBE in VASP, 3 runs (1 to 9 atoms): 35 to 845 s each on 32 vCPUs (AMD EPYC, Intel Xeon).", "a perfect crystal, relaxed in r²SCAN+rVV10 in VASP, 3 runs (1 to 9 atoms): 68 to 3,375 s each on 32 vCPUs (AMD EPYC, Intel Xeon).", "a reference gas, relaxed in r²SCAN in VASP, with its vibrations, 3 runs (2 to 3 atoms): 197 to 478 s each on 16 vCPUs (AMD EPYC).", "a reference gas, relaxed in PBEsol in VASP, with its vibrations, 3 runs (2 to 3 atoms): 195 to 297 s each on 16 vCPUs (AMD EPYC, Intel Xeon).", "a reference gas, relaxed in RPBE in VASP, with its vibrations, 3 runs (2 to 3 atoms): 90 to 297 s each on 16 vCPUs (AMD EPYC, Intel Xeon).", "a reference gas, relaxed in r²SCAN+rVV10 in VASP, with its vibrations, 3 runs (2 to 3 atoms): 550 to 1,077 s each on 16 vCPUs (AMD EPYC).", "single points in r²SCAN and r²SCAN+rVV10 in VASP, with Bader charges by critic2, and r²SCAN's levels on the fine mesh, 9 runs (107 to 109 atoms): 2,385 to 7,503 s each on 32 vCPUs (AMD EPYC, Intel Xeon).", "a PBEsol single point in VASP, on the coarse mesh, 9 runs (107 to 109 atoms): 502 to 1,053 s each on 16 vCPUs (AMD EPYC, Intel Xeon).", "a RPBE single point in VASP, on the coarse mesh, 9 runs (107 to 109 atoms): 750 to 1,406 s each on 16 vCPUs (AMD EPYC, Intel Xeon).", "a search for forms and paths with the learned potential PET-MAD-S 1.6, which only proposes structures (109 atoms): 1,710 s on 8 vCPUs (AMD EPYC).", "a search for forms and paths with the learned potential PET-OMAD-S 1.0, which only proposes structures (109 atoms): 779 s on 8 vCPUs (AMD EPYC).", "the choice of the next runs, with any further paths from the learned potential PET-MAD-S 1.6, 6 runs: 2 to 44 s each on 4 vCPUs (AMD EPYC).", "a r²SCAN single point in VASP, to screen a proposed structure, 57 runs (107 to 109 atoms): 438 to 1,717 s each on 16 vCPUs (AMD EPYC, Intel Xeon).", "a r²SCAN relaxation in VASP, with the guest's force constants, 6 runs (108 to 109 atoms): 2,033 to 6,218 s each on 32 vCPUs (AMD EPYC, Intel Xeon).", "a r²SCAN search for a saddle in VASP, with the guest's force constants and a descent to its ends, 3 runs (109 atoms): 6,087 to 8,674 s each on 32 vCPUs (AMD EPYC).", "PBEsol single points in VASP, with and without spin, 4 runs (108 to 109 atoms): 1,514 to 2,103 s each on 16 vCPUs (AMD EPYC, Intel Xeon).", "a search for single sites' forms with the learned potential PET-MAD-S 1.6, which only proposes structures, 2 runs (107 atoms): 617 to 965 s each on 4 vCPUs (AMD EPYC).", "a search for single sites' forms with the learned potential PET-OMat-S 1.0, which only proposes structures, 2 runs (107 atoms): 486 to 820 s each on 4 vCPUs (AMD EPYC).", "a r²SCAN relaxation in VASP, 3 runs (107 atoms): 1,054 to 1,971 s each on 32 vCPUs (AMD EPYC).", "a search for the guest's forms at a vacancy with the learned potential PET-MAD-S 1.6, which only proposes structures, 4 runs (108 atoms): 286 to 527 s each on 8 vCPUs (AMD EPYC, Intel Xeon).", "a search for the guest's forms at a vacancy with the learned potential PET-OMAD-S 1.0, which only proposes structures, 2 runs (108 atoms): 316 to 385 s each on 8 vCPUs (AMD EPYC)."]}